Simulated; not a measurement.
{"formula": "Ac3CmZr4O14", "space_group": "R-3m", "property": "effective masses", "method": {"name": "r²SCAN without spin–orbit coupling or phonons, as the bare bands' conductivity masses, averaged over each edge's carriers at 300 K", "program": "The DFT code and BoltzTraP2 26.3.1"}, "notes": ["A carrier's mass is the harmonic mean over directions.", "The distance to the next band is the least at one k-point, among the states within 0.1 eV of the edge.", "A density-of-states mass is that of one band with both spins which would hold as many carriers.", "The moments are held in their order, which a real crystal may have lost at 300 K. Another order, even of nearly the same energy, can halve or double a heavy mass.", "In reality an actinide's 5f bands are much changed by spin–orbit coupling and by correlation, which are left out, so the figures for any edge that is made of them are only a rough guide.", "Coordinates of k are in the reciprocal axes of the conventional cell.", "The remaining notes are on the crystal's structure and ground state.", "Nearly all the compounds of Cm from which the hull is built are copies of like elements' compounds, so a missing competing phase is likelier than usual.", "The gap in r²SCAN is typically 20 to 30% too narrow, by our tests.", "With spin–orbit coupling a gap in r²SCAN is usually too narrow, so it needn't be nearer the real one than the gap without.", "r²SCAN can choose the wrong magnetic order, or give one to a crystal that really has none."], "caution": "Some of these results are doubtful; see the notes after them.", "structure": {"cell": {"a": 7.728, "c": 18.924}, "sites": [["Ac", "9d", 0.5, 0, 0.5], ["Cm", "3a", 0, 0, 0], ["Zr", "3b", 0, 0, 0.5], ["Zr", "9e", 0.5, 0, 0], ["O", "6c", 0, 0, 0.1191], ["O", "18h", 0.1358, 0.8642, 0.4429], ["O", "18h", 0.1371, 0.8629, 0.6921]], "relaxed_in": "r²SCAN", "starting_structure": "a guess, made by putting other elements into another crystal's structure, with its cell estimated from like compounds, by learned potentials and a fit to DFT's volumes"}, "values": {"electron_mass_mₑ": 0.91, "electron_masses_by_direction_mₑ": {"in the ab plane": 0.87, "along c": 1.0}, "electron_density_of_states_mass_mₑ": 0.52, "effective_density_of_conduction_states_at_300_K_per_cm3": 9.3e+18, "conduction_bottom_at": "Γ", "distance_to_the_next_conduction_band_of_its_spin_eV": 0.2, "distance_to_the_conduction_bottom_of_the_other_spin_eV": 0.1, "hole_mass_mₑ": 9.6, "hole_masses_by_direction_mₑ": {"in the ab plane": 7.0, "along c": 39}, "hole_density_of_states_mass_mₑ": 9.9, "effective_density_of_valence_states_at_300_K_per_cm3": 7.8e+20, "valence_top_at": "near k = (0.38, 0.25, 0.5)", "distance_to_the_next_valence_band_of_its_spin_eV": 0.33, "distance_to_the_valence_top_of_the_other_spin_eV": 0.71}, "ground_state": {"method": "r²SCAN", "program": "dft", "energy_above_hull_meV_per_atom": 2, "magnetic_order": "ferromagnetic", "kind_of_order_is_decided_in_this_method": false}, "notes_on_the_results": {"notes": ["The remaining notes are on the crystal's structure and ground state.", "The magnetic order is undecided, since the lowest states are too close to rank with confidence. The spins lie 7.7 Å or more apart and hardly couple, so they would be paramagnetic at all but the lowest temperatures.", "The gap depends on the order: in r²SCAN and on the same k-points, another state, with opposed spins and no net moment, has a gap that is 0.06 eV wider."], "on_the_method": {"known_error": "We have no test on magnets or on bands as narrow as its holes', whose masses depend strongly on the functional, and whose real carriers often hop as small polarons."}}, "run_times": {"this_property": ["r²SCAN single point with band energies, 6 runs (22 atoms, 128 k-points, spin-polarised): from 42 s (bands at 34 k-points) to 3.2 min (bands at 320 k-points) on 16 vCPUs (Intel Xeon), summing to 10 min.", "BoltzTraP2, band interpolation and Boltzmann transport (22 atoms, 9 bands, 176 irreducible k-points): 6 s on 4 vCPUs (AMD EPYC).", "Together these used 2.8 vCPU-hours."]}}